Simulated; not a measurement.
{"title": "He dissolved in Mo₂C, between its sites and at its vacancies", "series": ["He in conducting carbides, at vacancies", "He in conducting carbides, between the sites", "Light impurities in Mo₂C, at C vacancies", "Light impurities in Mo₂C, at Mo vacancies", "Light impurities in Mo₂C, between the sites"], "method": "Plane-wave PAW DFT in VASP 6.6.1, in a neutral periodic cell of the ideal crystal, of fixed size, with no spin–orbit coupling. The supercells have no spin, though PBEsol tested the guest's main structures for a moment. The learned potentials PET-MAD-S 1.6 and PET-OMAD-S 1.0 proposed structures and shaped the optimiser's steps, and give none of the values. r²SCAN relaxed them with quicker settings: a coarse 2×2×2 k-mesh, a smearing of 0.2 eV, a cutoff of 400 eV, and softer PAW datasets, some with fewer semicore shells. Those also gave the guest's force constants, by central differences with the host held still. Its final energies are single points at 500 eV, with the recommended or harder datasets, on a 5×5×4 mesh in the coarse mesh's density (Harris's energy), extrapolated from a smearing of 0.1 eV to none. For those each structure was given any symmetry that it had within 0.1 Å, and stretched to those datasets' lattice, which was relaxed at 800 eV. r²SCAN+rVV10, PBEsol and RPBE gave single points at those structures on the coarse mesh, stretched to each one's own lattice (for r²SCAN+rVV10 only to first order, by the pressure), and take r²SCAN's correction for the mesh and its force constants. Each relaxed its own gases and elements.", "search": "Each potential relaxed the guest from starts all over the crystal and within 2.8 Å of each vacancy, and shook the lowest forms. Forms with a neighbour of another element in the vacancy, and the guest at that neighbour's site, were also sought. r²SCAN screened the unlike low ones by single points, and relaxed the likeliest. A lower form can be missed, and the guest meets no other defect or guest. Twenty random cases were searched again, harder and from another seed but with the same potentials. They gave no lower interstitial, and one trap that was 0.04 eV lower. ", "definitions": "A solution energy is that of putting one guest atom in the crystal, in the lowest form found, and is positive where that costs energy. It's static unless it has the zero-point energies, of the guest and the gas alone. At a vacancy the guest may take the empty site or lie beside it, and the removed atom joins its own pure element (diamond; body-centred cubic Mo), so those energies are lower in a crystal that is poor in that element, and the sites are not for one equilibrium. A binding energy is that gained when an interstitial guest meets a vacancy that is already there. A solubility is the guests per host atom in equilibrium with 1 bar of each named gas, for an ideal gas and guests that don't meet. Above about −2 it only says how far the guest's activity must fall for the solution to be dilute, and any compound that the guest forms with the host would cap it. Values at a temperature count the guest's own harmonic vibrations and its equivalent places, but not the host's vibrations, expansion, melting or changes of phase, which can be worth a decade or two. A relaxation volume is the defect's swelling of the crystal at a fixed shape: the rise in the cell's pressure times its volume, over the bulk modulus for an even scaling of the perfect crystal. A free crystal's can differ much where the crystal is anisotropic or its atoms shift under pressure, and a small one even in sign. The strain energy is roughly what the even swelling would release, and hasn't been taken off.", "known_errors": "We found no sound measurement for this sort of guest and host, so these values are unchecked. In tests, a still finer mesh moved solution and binding energies by up to 0.07 eV (6%) in eight cases, harder datasets at 600 eV by up to 0.04 eV (1%) in six, and a self-consistent density moved five solution energies by up to 0.03 eV (1%). Seventeen metals' vacancies were within 3% of a second program's. The fine mesh's own correction can be 0.6 eV (20 to 60%), so the other methods, which borrow it, aren't wholly independent. The cell's size wasn't tested. Relaxation volumes come from the coarse mesh, and were up to 12% off for five interstitials, and probably about 20% for copper's vacancy, though one doubtful test gave 50%.", "host": {"name": "Mo₂C", "structure": "anti-α-PbO₂ type", "space_group": "Pbcn (60)", "r²SCAN lattice constants, Å": [4.728, 6.056, 5.215], "r²SCAN bulk modulus, under a uniform stretch with no relaxation, GPa": 315, "supercell": "144 sites, about 12 Å or more from their images", "formation energy, eV per atom": {"r²SCAN": -0.17, "r²SCAN+rVV10": -0.17, "PBEsol": -0.2, "RPBE": -0.18}, "r²SCAN mean Bader charges, e": {"Mo": 0.77, "C": -1.54}}, "forms": {"as an interstitial": {"solution energy, eV": {"from He gas": {"static": {"r²SCAN": 4.22, "r²SCAN+rVV10": 4.22, "PBEsol": 4.21, "RPBE": 4.42}, "with zero-point energies": {"r²SCAN": 4.32, "r²SCAN+rVV10": 4.32, "PBEsol": 4.31, "RPBE": 4.52}}}, "agreement": "r²SCAN, r²SCAN+rVV10, PBEsol and RPBE put the static solution energy from He gas from 4.21 to 4.42 eV, a spread of 5% of r²SCAN's value.", "log₁₀ of the solubility in this form": {"under He": {"100 °C": {"r²SCAN": -64.0, "r²SCAN+rVV10": -64.1, "PBEsol": -63.9, "RPBE": -66.7}, "400 °C": {"r²SCAN": -38.4, "r²SCAN+rVV10": -38.4, "PBEsol": -38.3, "RPBE": -39.8}, "800 °C": {"r²SCAN": -26.4, "r²SCAN+rVV10": -26.4, "PBEsol": -26.4, "RPBE": -27.3}}}, "r²SCAN's lowest form": {"form": "The guest lies 1.69 Å from the nearest site, which is one of Mo.", "guest's nearest atoms' distances, Å": {"Mo": [1.93, 2.02, 2.23], "C": [2.33, 2.4, 2.45, 2.47]}, "guest's Bader charge, e": -0.12, "guest's Bader volume, Å³": 3.8, "quanta of the guest's vibrations, meV": [50, 67, 78], "relaxation volume, Å³": 5.2, "strain energy of the fixed cell, eV": 0.01, "atoms around the guest (x y z from it, Å)": "Mo 1.15 -0.60 -1.42; Mo -1.51 1.19 -0.60; Mo 1.29 1.10 1.45; C 2.23 -0.55 0.41; C -0.10 0.97 -2.19; C -0.07 2.42 0.41; C -2.38 -0.53 0.39; Mo -1.33 -2.16 -0.47; Mo -1.28 -0.59 2.19; Mo 1.10 -2.08 1.30; Mo 1.09 2.44 -1.31; C -0.10 0.96 3.02; Mo -1.25 -0.57 -3.09; Mo -1.27 2.44 2.12"}, "other low forms": [{"static energy over that form, eV": {"r²SCAN": 0.25, "r²SCAN+rVV10": 0.26, "PBEsol": 0.16, "RPBE": 0.2}, "in r²SCAN": {"form": "The guest lies 1.71 Å from the nearest site, which is one of Mo.", "guest's nearest atoms' distances, Å": {"Mo": [1.89, 1.89, 2.34, 2.34], "C": [2.39, 2.39, 2.45]}, "guest's Bader charge, e": -0.14, "guest's Bader volume, Å³": 3.7, "quanta of the guest's vibrations, meV": [49, 70, 80], "relaxation volume, Å³": 5.8, "strain energy of the fixed cell, eV": 0.02, "atoms around the guest (x y z from it, Å)": "Mo -1.27 -1.01 0.97; Mo 1.27 -1.01 -0.97; Mo -1.28 0.68 -1.84; Mo 1.28 0.68 1.84; C -2.32 0.57 0.01; C 2.32 0.57 -0.01; C 0.00 -2.45 0.00; Mo -1.24 2.17 0.90; Mo 1.24 2.17 -0.90; Mo -1.20 -2.46 -1.72; Mo 1.20 -2.46 1.72; C 0.03 2.14 -2.61; C -0.03 2.14 2.61"}}]}, "at the C vacancy": {"lone vacancy's formation energy, eV": {"r²SCAN": 1.02, "r²SCAN+rVV10": 1.03, "PBEsol": 1.08, "RPBE": 0.96}, "solution energy, with the making of the vacancy, eV": {"from He gas": {"static": {"r²SCAN": 5.0, "r²SCAN+rVV10": 5.01, "PBEsol": 4.88, "RPBE": 5.12}, "with zero-point energies": {"r²SCAN": 5.1, "r²SCAN+rVV10": 5.11, "PBEsol": 4.98, "RPBE": 5.21}}}, "binding energy, eV": {"static": {"r²SCAN": 0.24, "r²SCAN+rVV10": 0.24, "PBEsol": 0.4, "RPBE": 0.26}, "with zero-point energies": {"r²SCAN": 0.24, "r²SCAN+rVV10": 0.24, "PBEsol": 0.4, "RPBE": 0.26}}, "agreement": "r²SCAN, r²SCAN+rVV10, PBEsol and RPBE put the static binding energy from 0.24 to 0.40 eV, a spread of 67% of r²SCAN's value.", "log₁₀ of the vacancies per host atom that would trap half of the guests": {"100 °C": {"r²SCAN": -3.7, "r²SCAN+rVV10": -3.8, "PBEsol": -6.0, "RPBE": -4.1}, "400 °C": {"r²SCAN": -2.3, "r²SCAN+rVV10": -2.3, "PBEsol": -3.5, "RPBE": -2.5}, "800 °C": {"r²SCAN": -1.6, "r²SCAN+rVV10": -1.6, "PBEsol": -2.4, "RPBE": -1.7}}, "in r²SCAN": {"form": "The guest lies 1.31 Å from the nearest site, which is one of C. Site with no atom of its own within 0.7 Å: C (1.3 Å from the guest).", "guest's nearest atoms' distances, Å": {"Mo": [1.87, 1.88, 1.93]}, "guest's Bader charge, e": -0.17, "guest's Bader volume, Å³": 3.7, "quanta of the guest's vibrations, meV": [42, 73, 78], "relaxation volume, Å³": 0.8, "strain energy of the fixed cell, eV": 0.0, "atoms around the guest (x y z from it, Å)": "Mo -0.12 0.02 1.86; Mo -0.15 1.62 -0.95; Mo -0.24 -1.65 -0.98; Mo 2.21 0.02 -1.74; Mo 2.22 1.52 0.88; Mo 2.26 -1.54 0.88; Mo -2.46 -1.47 0.87; Mo -2.49 0.02 -1.66; Mo -2.51 1.45 0.84; C 1.04 -3.01 -0.01; C 1.04 -1.52 -2.62; C 1.06 -1.54 2.61; C 1.07 3.07 0.00; C -1.36 1.52 2.60; C -1.35 1.49 -2.62; C 3.40 0.02 -0.01; Mo -0.16 -2.99 1.70; Mo -0.15 3.03 1.70; Mo -0.12 0.03 -3.48"}}, "at the Mo vacancy": {"lone vacancy's formation energy, eV": {"r²SCAN": 2.5, "r²SCAN+rVV10": 2.67, "PBEsol": 2.91, "RPBE": 2.43}, "solution energy, with the making of the vacancy, eV": {"from He gas": {"static": {"r²SCAN": 3.9, "r²SCAN+rVV10": 4.03, "PBEsol": 4.27, "RPBE": 3.98}, "with zero-point energies": {"r²SCAN": 4.0, "r²SCAN+rVV10": 4.13, "PBEsol": 4.37, "RPBE": 4.08}}}, "binding energy, eV": {"static": {"r²SCAN": 2.82, "r²SCAN+rVV10": 2.86, "PBEsol": 2.85, "RPBE": 2.86}, "with zero-point energies": {"r²SCAN": 2.82, "r²SCAN+rVV10": 2.86, "PBEsol": 2.85, "RPBE": 2.86}}, "agreement": "r²SCAN, r²SCAN+rVV10, PBEsol and RPBE put the static binding energy from 2.82 to 2.86 eV, a spread of 1% of r²SCAN's value.", "log₁₀ of the vacancies per host atom that would trap half of the guests": {"100 °C": {"r²SCAN": -38.4, "r²SCAN+rVV10": -38.8, "PBEsol": -38.7, "RPBE": -38.9}, "400 °C": {"r²SCAN": -21.4, "r²SCAN+rVV10": -21.6, "PBEsol": -21.5, "RPBE": -21.6}, "800 °C": {"r²SCAN": -13.5, "r²SCAN+rVV10": -13.6, "PBEsol": -13.6, "RPBE": -13.6}}, "in r²SCAN": {"form": "The guest is on a site of Mo, 0.16 Å from its centre.", "guest's nearest atoms' distances, Å": {"C": [2.16, 2.16, 2.18]}, "guest's Bader charge, e": -0.09, "guest's Bader volume, Å³": 5.3, "quanta of the guest's vibrations, meV": [41, 66, 86], "relaxation volume, Å³": -0.6, "strain energy of the fixed cell, eV": 0.0, "atoms around the guest (x y z from it, Å)": "C 1.04 -1.63 -0.96; C -1.34 -0.10 1.69; C -1.35 1.41 -0.96; Mo 2.16 -0.10 -1.84; Mo 2.30 1.47 0.81; Mo 2.26 -1.66 0.70; Mo -0.15 1.35 2.57; Mo -2.49 1.39 0.78; Mo -0.21 2.96 -0.07; Mo -0.16 1.41 -2.65; Mo -2.49 -1.60 0.82; Mo -0.22 -1.64 2.59; Mo -0.15 -3.10 -0.07; Mo -0.15 -1.65 -2.65; Mo -2.58 0.01 -1.84; C 0.98 2.90 1.64"}}}, "run_times": ["a perfect crystal, relaxed in r²SCAN in VASP, 4 runs (1 to 12 atoms): 68 to 1,461 s each on 32 vCPUs (AMD EPYC, Intel Xeon).", "a perfect crystal, relaxed in PBEsol in VASP, 3 runs (1 to 12 atoms): 40 to 819 s each on 32 vCPUs (AMD EPYC).", "a perfect crystal, relaxed in RPBE in VASP, 3 runs (1 to 12 atoms): 35 to 902 s each on 32 vCPUs (AMD EPYC, Intel Xeon).", "a perfect crystal, relaxed in r²SCAN+rVV10 in VASP, 3 runs (1 to 12 atoms): 50 to 835 s each on 32 vCPUs (AMD EPYC, Intel Xeon).", "a reference gas, relaxed in r²SCAN in VASP, with its vibrations (1 atoms): 48 s on 16 vCPUs (AMD EPYC).", "a reference gas, relaxed in PBEsol in VASP, with its vibrations (1 atoms): 33 s on 16 vCPUs (AMD EPYC).", "a reference gas, relaxed in RPBE in VASP, with its vibrations (1 atoms): 43 s on 16 vCPUs (AMD EPYC).", "a reference gas, relaxed in r²SCAN+rVV10 in VASP, with its vibrations (1 atoms): 65 s on 16 vCPUs (AMD EPYC).", "single points in r²SCAN and r²SCAN+rVV10 in VASP, with Bader charges by critic2, and r²SCAN's levels on the fine mesh, 11 runs (143 to 145 atoms): 6,615 to 19,978 s each on 32 vCPUs (AMD EPYC, Intel Xeon).", "a PBEsol single point in VASP, on the coarse mesh, 11 runs (143 to 145 atoms): 1,080 to 2,687 s each on 16 vCPUs (AMD EPYC, Intel Xeon).", "a RPBE single point in VASP, on the coarse mesh, 11 runs (143 to 145 atoms): 1,718 to 3,240 s each on 16 vCPUs (AMD EPYC, Intel Xeon).", "a search for forms and paths with the learned potential PET-MAD-S 1.6, which only proposes structures (145 atoms): 3,439 s on 8 vCPUs (AMD EPYC).", "a search for forms and paths with the learned potential PET-OMAD-S 1.0, which only proposes structures (145 atoms): 2,378 s on 8 vCPUs (AMD EPYC).", "the choice of the next runs, with any further paths from the learned potential PET-MAD-S 1.6, 8 runs: 2 to 134 s each on 4 vCPUs (AMD EPYC, Intel Xeon).", "a r²SCAN single point in VASP, to screen a proposed structure, 46 runs (143 to 145 atoms): 1,112 to 2,970 s each on 16 vCPUs (AMD EPYC, Intel Xeon).", "a r²SCAN relaxation in VASP, with the guest's force constants, 11 runs (144 to 145 atoms): 3,276 to 10,582 s each on 32 vCPUs (AMD EPYC, Intel Xeon).", "a r²SCAN search for a saddle in VASP, with the guest's force constants and a descent to its ends, 10 runs (145 atoms): 3,786 to 13,468 s each on 32 vCPUs (AMD EPYC, Intel Xeon).", "a r²SCAN search for a saddle in VASP, from an elastic band, with the guest's force constants and a descent to its ends, 4 runs (145 atoms): 6,873 to 24,726 s each on 32 vCPUs (AMD EPYC, Intel Xeon).", "PBEsol single points in VASP, with and without spin, 4 runs (144 to 145 atoms): 3,186 to 4,703 s each on 16 vCPUs (AMD EPYC).", "a search for single sites' forms with the learned potential PET-MAD-S 1.6, which only proposes structures, 2 runs (143 atoms): 380 to 701 s each on 4 vCPUs (AMD EPYC, Intel Xeon).", "a search for single sites' forms with the learned potential PET-OMat-S 1.0, which only proposes structures, 2 runs (143 atoms): 536 to 617 s each on 4 vCPUs (AMD EPYC).", "a r²SCAN relaxation in VASP, 2 runs (143 atoms): 2,231 to 2,242 s each on 32 vCPUs (AMD EPYC, Intel Xeon).", "a search for the guest's forms at a vacancy with the learned potential PET-MAD-S 1.6, which only proposes structures, 4 runs (144 atoms): 380 to 597 s each on 8 vCPUs (AMD EPYC).", "a search for the guest's forms at a vacancy with the learned potential PET-OMAD-S 1.0, which only proposes structures, 2 runs (144 atoms): 243 to 558 s each on 8 vCPUs (AMD EPYC)."]}